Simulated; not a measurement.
{"material": "Fm-3m HfN(100) on Fm-3m K₂S(111)", "family": "metals on semiconductors and insulators", "design": {"substrate": "K2S", "film": "HfN", "fit": 1}, "method": "One abrupt interface between two stoichiometric slabs in vacuum, at 0 K, with the film strained to the substrate. Indices are on the axes of each space group's standard setting. Each crystal was relaxed beforehand in r²SCAN+rVV10 in VASP. The learned potential PET-MAD ranked its faces and endings, and with D3 chose the arrangement, and but for magnetic metals and some other magnets set the film's thinning and inner displacements and each slab's far face, which DFT holds as they are. r²SCAN+rVV10 in our DFT code (PAW, 480 eV, dipole correction) relaxed up to 6 Å on each side of the interface, and the same atoms of each slab alone, for up to three pairs of endings. The values are those of the pair with the highest work of separation less the cost of its two cuts, which is the potential's less what the bare slabs gain in DFT. Band edges are those of the unstrained bulk crystals in HSE06, plus any spin–orbit shift from r²SCAN in VASP, lined up by the atoms' potentials in each slab's middle, and followed to the interface along any field there.", "check_against_measurements": {"summary": "The barriers were compared with published measurements on 249 pairs, whatever face was measured and with a pair's two barriers related by its measured gap, and were 0.45 eV off for electrons and 0.53 for holes (root mean square), with the largest misses on wide gaps. Their differences between two substrates under one metal beat predicting none, though for electrons only narrowly without the gaps of over 5 eV, but those between two metals on one substrate didn't: they were 0.44 eV off against 0.38, though 70% of those measured at 0.2 eV or more had the right sign. The works were compared with those of 62 pairs, mostly from liquid drops on ceramics or glass and then raised by 28% (the median by which the solid metals' calculated surface energies exceed their liquids' measured surface tensions), and were 0.76 J/m² too high on average, most of all on nitrides, SiC and diamond, and their differences were worse than predicting none (1.04 against 0.54 J/m²). The dipole is unchecked. Where two metals' barriers were calculated to differ by 0.65 eV or more, the measured difference was typically a third of that, so a ranking of metals is the calculation's, and may not hold in real contacts. The 25 electron barriers that were calculated at 0.6 eV or less, with 1.5 eV or more for holes, were 0.5 eV too low on average. About a fifth of the library was added after this comparison: most of its magnets, ordered alloys and semimetals, every crystal of over 24 atoms, and those with Pr, Nd or a noble gas. Eleven electron barriers with those metals, seven of them Cr's, were then 0.77 eV off, or 0.43 without Cr on BN, which was 2.2 eV too low. Three more were stopped unfinished.", "properties": {"electron barrier": {"bar": "missed, with an error in a change of substrate of 0.63 eV, against a bar of 0.40 and 1.31 for predicting no change", "least_change_taken_as_resolved": "0.65 eV"}, "hole barrier": {"bar": "missed, with an error in a change of substrate of 0.80 eV, against a bar of 0.40 and 1.71 for predicting no change", "least_change_taken_as_resolved": "0.8 eV"}}, "failed": {"a barrier's change between two metals on one substrate": "an error of 0.44 eV, against a bar of 0.40 and 0.38 for predicting no change", "work of separation": "an error in a change of 1.04 J/m², against a bar of 0.45 and 0.54 for predicting no change"}}, "known_limit": "Against measurements of liquid metals on crystals with a gap, this method's works of separation did worse than predicting no change. They are those of ideal, clean faces, and can be many times the measured ones, above all on diamond, SiC and nitrides. Our DFT code often warns that a k-mesh, which is shifted off Γ, lacks the crystal's symmetry. For 107 bulk crystals with that warning, the HSE06 gaps were within 0.1 eV of VASP's. Its effect on the slabs is untested.", "warnings": ["Nothing tests how far the two crystals would react in time, or whether this interface could be grown. Other faces, endings or oxygen contents can give very different values."], "caution": "Some of these results are doubtful; see the notes after them.", "substrate": {"formula": "K2S", "space_group": "Fm-3m", "lattice_lengths_A": [7.365, 7.365, 7.365], "face": "(111)", "cells_in_the_ending": 1, "outer_planes_before_relaxing": "K, S at 1.1 Å, K at 2.1 Å", "on_the_relaxed_bare_face": "each element's outermost atom lies at a depth of 0.0 Å for K and 1.1 Å for S", "hse06_gap_eV": 3.36, "r2scan_rvv10_gap_without_spin_orbit_coupling_eV": 2.68, "spin_orbit_coupling_included": false, "bare_ionisation_energy_eV": 3.83, "bare_electron_affinity_eV": 0.47}, "film": {"formula": "HfN", "space_group": "Fm-3m", "lattice_lengths_A": [4.514, 4.514, 4.514], "face": "(100)", "cells_in_the_ending": 1, "outer_planes_before_relaxing": "HfN, HfN at 2.3 Å", "on_the_relaxed_bare_face": "each element's outermost atom lies at a depth of 0.0 Å for N and 0.2 Å for Hf", "note": "The lattice lengths are the unstrained crystal's, and the bare levels the strained film's.", "bare_work_function_eV": 2.23}, "fit": "12 cells of HfN(100) on 5 of K₂S(111), with [001] along [1-21], in 117.5 Å² and 219 atoms; the film is strained by −0.1% and −3.9% in the plane and +0.8% along its normal", "values": {"electron_barrier_eV": 0.08, "hole_barrier_eV": 3.28, "work_of_separation_J_per_m2": 0.32, "shortest_distance_across_A": 2.74, "interface_dipole_eV": 1.68}, "standard_errors": {"electron_barrier_eV": 0.2, "hole_barrier_eV": 0.2, "interface_dipole_eV": 0.2}, "definitions": {"electron_barrier_eV": "The substrate's conduction edge less the Fermi level.", "hole_barrier_eV": "The Fermi level less the substrate's valence edge.", "work_of_separation_J_per_m2": "The energy to part the interface into two relaxed slabs, with the film still strained.", "shortest_distance_across_A": "The shortest distance between an atom of the substrate and one of the film.", "interface_dipole_eV": "How far joining raises the film's levels against the substrate's, from where a common vacuum level puts them.", "standard_errors": "Rough allowances for tied endings, a field in a slab, charge in r²SCAN's bands or a semimetal's gap on the k-mesh. They aren't statistical, and leave out the method's own error."}, "search": ["the learned potential PET-MAD, with D3's dispersion, relaxed 32 placings, and has a work of separation of 0.39 J/m² for this one", "K₂S ends, before relaxing and in one cell of its face, in K, S at 1.1 Å, K at 2.1 Å", "HfN ends, before relaxing and in one cell of its face, in HfN, HfN at 2.3 Å"], "other_endings": [], "bonding": "shortest distance across 2.74 Å (Hf–S, the film's atom first); contacts within 1.17 times their covalent radii and 0.7 Å of both atoms' shortest: Hf–S 1.7 per nm² at 2.74 Å, N–K 3.4 per nm² at 2.91–3.04 Å, Hf–K 7.7 per nm² at 3.13–3.62 Å", "structure": {"cell_A": [[0.0, 9.021, 0.0], [-13.02, -4.51, 0.0], [0.0, 0.0, 48.0]], "symbols": "K S K K S K K S K K S K K S K K S K K S K K S K K S K K S K K S K K S K K S K K S K K S K K S K K S K K S K K S K K S K K S K K S K K S K K S K K S K Hf N Hf N Hf N Hf N Hf N Hf N Hf N Hf N Hf N Hf N Hf N Hf N Hf N Hf N Hf N Hf N Hf N Hf N Hf N Hf N Hf N Hf N Hf N Hf N Hf N Hf N Hf N Hf N Hf N Hf N Hf N Hf N Hf N Hf N Hf N Hf N Hf N Hf N Hf N Hf N Hf N Hf N Hf N Hf N Hf N Hf N Hf N Hf N Hf N Hf N Hf N Hf N Hf N Hf N Hf N Hf N Hf N Hf N Hf N Hf N Hf N Hf N Hf N Hf N Hf N Hf N Hf N Hf N Hf N Hf N Hf N Hf N", "substrate_atoms": 75, "positions_from_the_learned_potential_A": [[-7.81, 1.51, 7.41], [-10.41, 3.01, 8.46], [-13.01, -4.5, 9.54], [-10.42, 3.01, 11.66], [0.0, 9.02, 12.7], [-7.81, 1.5, 13.77], [0.0, 9.02, 15.89], [-7.81, 1.5, 16.96], [-10.42, 3.01, 18.02], [-7.81, 1.5, 20.15], [-10.42, 3.01, 21.21], [-13.01, 4.5, 22.12], [-10.43, 3.05, 24.45], [-10.43, 0.06, 25.07], [-7.83, 1.35, 26.18], [-2.6, 1.51, 7.41], [-5.2, 3.01, 8.46], [-7.8, 4.52, 9.54], [-5.21, 3.01, 11.66], [-7.81, 4.51, 12.7], [-2.6, 1.5, 13.77], [-7.81, 4.51, 15.89], [-2.6, 1.5, 16.96], [-5.21, 3.01, 18.02], [-2.6, 1.5, 20.15], [-5.21, 3.01, 21.21], [-7.82, 4.5, 22.1], [-5.27, 2.99, 24.36], [-5.17, -0.03, 25.22], [-2.71, 1.53, 26.19], [-5.2, 6.02, 7.41], [-7.81, -1.5, 8.46], [-10.41, 0.01, 9.54], [-7.82, -1.51, 11.66], [-10.42, -0.0, 12.7], [-5.21, 6.01, 13.77], [-10.42, -0.0, 15.89], [-5.21, 6.01, 16.96], [-7.81, -1.5, 18.02], [-5.21, 6.01, 20.15], [-7.81, -1.5, 21.21], [-10.41, 0.02, 22.05], [-7.8, -1.5, 24.3], [-7.99, 4.46, 26.12], [-5.11, 6.05, 26.19], [-10.41, -3.0, 7.41], [-13.01, -1.5, 8.46], [-2.59, 4.52, 9.54], [-0.0, 3.01, 11.66], [-2.6, 4.51, 12.7], [-10.42, -3.01, 13.77], [-2.6, 4.51, 15.89], [-10.42, -3.01, 16.96], [-13.02, -1.5, 18.02], [-10.42, -3.01, 20.15], [0.0, 3.01, 21.21], [-2.62, 4.51, 22.13], [-0.03, 3.0, 24.3], [-12.9, 4.46, 26.12], [-10.45, -2.74, 26.21], [-13.02, 1.51, 7.41], [-2.6, 7.52, 8.46], [-5.2, 0.01, 9.54], [-2.61, 7.52, 11.66], [-5.21, -0.0, 12.7], [-0.0, 6.01, 13.77], [-5.21, -0.0, 15.89], [-13.02, 1.5, 16.96], [-2.6, 7.52, 18.02], [-13.02, 1.5, 20.15], [-2.6, 7.52, 21.21], [-5.19, -0.0, 22.12], [-2.56, 7.5, 24.37], [-2.67, 4.48, 25.23], [-13.01, 1.35, 26.18], [-12.61, -2.38, 40.36], [-12.61, 4.39, 40.59], [-12.62, 4.39, 38.19], [-12.62, -2.38, 38.2], [-12.62, -2.38, 35.93], [-12.62, 4.39, 35.93], [-12.61, 4.38, 33.63], [-12.62, -2.38, 33.69], [-12.62, -2.41, 31.41], [-12.61, 4.38, 31.27], [-12.64, 4.4, 28.82], [-12.61, -2.38, 29.03], [-6.1, -0.12, 40.36], [-6.1, 6.64, 40.59], [-6.11, 6.64, 38.19], [-6.11, -0.12, 38.2], [-6.11, -0.12, 35.93], [-6.11, 6.64, 35.93], [-6.11, 6.64, 33.64], [-6.1, -0.12, 33.69], [-6.11, -0.12, 31.42], [-6.11, 6.64, 31.39], [-6.12, 6.66, 29.27], [-6.12, -0.12, 29.04], [-3.93, 2.13, 40.36], [-3.93, -0.12, 40.59], [-3.94, -0.12, 38.19], [-3.94, 2.13, 38.2], [-3.94, 2.13, 35.93], [-3.94, -0.12, 35.93], [-3.93, -0.12, 33.63], [-3.94, 2.13, 33.68], [-3.94, 2.13, 31.41], [-3.93, -0.12, 31.37], [-3.96, -0.13, 29.23], [-3.92, 2.13, 29.0], [-1.76, 4.39, 40.36], [-1.76, 2.13, 40.59], [-1.77, 2.13, 38.19], [-1.77, 4.39, 38.2], [-1.77, 4.39, 35.93], [-1.77, 2.13, 35.93], [-1.76, 2.13, 33.64], [-1.77, 4.39, 33.69], [-1.77, 4.39, 31.42], [-1.77, 2.13, 31.39], [-1.75, 2.15, 29.28], [-1.75, 4.39, 29.05], [-12.61, 2.13, 40.36], [-12.61, -0.12, 40.59], [-12.62, -0.12, 38.19], [-12.62, 2.13, 38.2], [-12.62, 2.13, 35.93], [-12.62, -0.12, 35.93], [-12.62, -0.12, 33.64], [-12.62, 2.13, 33.67], [-12.62, 2.16, 31.38], [-12.62, -0.12, 31.4], [-12.61, -0.14, 29.27], [-12.62, 2.12, 28.98], [-10.44, -0.12, 40.36], [-10.44, -2.38, 40.59], [-10.45, -2.38, 38.19], [-10.45, -0.12, 38.2], [-10.45, -0.12, 35.93], [-10.45, -2.38, 35.93], [-10.45, -2.39, 33.63], [-10.45, -0.12, 33.69], [-10.45, -0.11, 31.42], [-10.45, -2.39, 31.39], [-10.45, -2.36, 29.29], [-10.45, -0.13, 29.05], [-8.27, 2.13, 40.36], [-8.27, -0.12, 40.59], [-8.28, -0.12, 38.19], [-8.28, 2.13, 38.2], [-8.28, 2.13, 35.93], [-8.28, -0.12, 35.93], [-8.28, -0.12, 33.64], [-8.28, 2.13, 33.67], [-8.28, 2.16, 31.38], [-8.28, -0.12, 31.4], [-8.28, -0.14, 29.27], [-8.27, 2.12, 28.98], [-6.1, 4.39, 40.36], [-6.1, 2.13, 40.59], [-6.11, 2.13, 38.19], [-6.11, 4.39, 38.2], [-6.11, 4.39, 35.93], [-6.11, 2.13, 35.93], [-6.11, 2.14, 33.63], [-6.11, 4.38, 33.68], [-6.13, 4.38, 31.39], [-6.11, 2.13, 31.37], [-6.09, 2.12, 29.23], [-6.1, 4.4, 29.06], [-3.93, 6.64, 40.36], [-3.93, 4.39, 40.59], [-3.94, 4.39, 38.19], [-3.94, 6.64, 38.2], [-3.94, 6.64, 35.93], [-3.94, 4.39, 35.93], [-3.94, 4.39, 33.63], [-3.94, 6.64, 33.68], [-3.94, 6.64, 31.41], [-3.95, 4.39, 31.37], [-3.92, 4.38, 29.23], [-3.95, 6.64, 29.0], [-1.76, -0.12, 40.36], [-1.76, 6.64, 40.59], [-1.77, 6.64, 38.19], [-1.77, -0.12, 38.2], [-1.77, -0.12, 35.93], [-1.77, 6.64, 35.93], [-1.76, 6.65, 33.63], [-1.76, -0.12, 33.68], [-1.74, -0.13, 31.39], [-1.77, 6.64, 31.36], [-1.78, 6.64, 29.23], [-1.78, -0.11, 29.05], [-10.44, 4.39, 40.36], [-10.44, 2.13, 40.59], [-10.45, 2.13, 38.19], [-10.45, 4.39, 38.2], [-10.45, 4.39, 35.93], [-10.45, 2.13, 35.93], [-10.45, 2.14, 33.62], [-10.45, 4.39, 33.66], [-10.45, 4.38, 31.35], [-10.45, 2.14, 31.34], [-10.44, 2.11, 29.2], [-10.44, 4.4, 29.02], [-8.27, -2.38, 40.36], [-8.27, 4.39, 40.59], [-8.28, 4.39, 38.19], [-8.28, -2.38, 38.2], [-8.28, -2.38, 35.93], [-8.28, 4.39, 35.93], [-8.28, 4.38, 33.64], [-8.28, -2.38, 33.69], [-8.28, -2.41, 31.41], [-8.28, 4.38, 31.28], [-8.25, 4.4, 28.8], [-8.28, -2.38, 29.03]], "relaxed_positions_A": [[-7.81, 1.51, 7.41], [-10.41, 3.01, 8.46], [-13.01, -4.5, 9.54], [-10.42, 3.01, 11.66], [0.0, 9.02, 12.7], [-7.81, 1.5, 13.77], [0.0, 9.02, 15.89], [-7.81, 1.5, 16.96], [-10.42, 3.01, 18.02], [-7.81, 1.5, 20.15], [-10.42, 3.01, 21.21], [-13.0, 4.51, 22.19], [-10.42, 3.06, 24.54], [-10.42, 0.05, 25.17], [-7.83, 1.37, 26.23], [-2.6, 1.51, 7.41], [-5.2, 3.01, 8.46], [-7.8, 4.52, 9.54], [-5.21, 3.01, 11.66], [-7.81, 4.51, 12.7], [-2.6, 1.5, 13.77], [-7.81, 4.51, 15.89], [-2.6, 1.5, 16.96], [-5.21, 3.01, 18.02], [-2.6, 1.5, 20.15], [-5.21, 3.01, 21.21], [-7.83, 4.51, 22.19], [-5.28, 3.01, 24.41], [-5.17, -0.03, 25.26], [-2.76, 1.54, 26.25], [-5.2, 6.02, 7.41], [-7.81, -1.5, 8.46], [-10.41, 0.01, 9.54], [-7.82, -1.51, 11.66], [-10.42, 0.0, 12.7], [-5.21, 6.01, 13.77], [-10.42, 0.0, 15.89], [-5.21, 6.01, 16.96], [-7.81, -1.5, 18.02], [-5.21, 6.01, 20.15], [-7.81, -1.5, 21.21], [-10.42, 0.01, 22.13], [-7.79, -1.52, 24.37], [-7.92, 4.48, 26.13], [-5.07, 6.05, 26.25], [-10.41, -3.0, 7.41], [-13.01, -1.5, 8.46], [-2.59, 4.52, 9.54], [-0.0, 3.01, 11.66], [-2.6, 4.51, 12.7], [-10.42, -3.01, 13.77], [-2.6, 4.51, 15.89], [-10.42, -3.01, 16.96], [-13.02, -1.5, 18.02], [-10.42, -3.01, 20.15], [0.0, 3.01, 21.21], [-2.62, 4.51, 22.17], [-0.04, 2.99, 24.37], [-12.94, 4.48, 26.13], [-10.43, -2.8, 26.2], [-13.02, 1.51, 7.41], [-2.6, 7.52, 8.46], [-5.2, 0.01, 9.54], [-2.61, 7.52, 11.66], [-5.21, 0.0, 12.7], [0.0, 6.01, 13.77], [-5.21, 0.0, 15.89], [-13.02, 1.5, 16.96], [-2.6, 7.52, 18.02], [-13.02, 1.5, 20.15], [-2.6, 7.52, 21.21], [-5.19, -0.0, 22.17], [-2.54, 7.52, 24.41], [-2.65, 4.48, 25.26], [-13.02, 1.38, 26.23], [-12.61, -2.38, 40.37], [-12.61, 4.39, 40.6], [-12.62, 4.39, 38.2], [-12.61, -2.38, 38.21], [-12.62, -2.38, 35.93], [-12.62, 4.39, 35.93], [-12.62, 4.38, 33.61], [-12.61, -2.38, 33.74], [-12.61, -2.43, 31.46], [-12.61, 4.39, 31.21], [-12.65, 4.4, 28.86], [-12.61, -2.38, 29.06], [-6.1, -0.12, 40.37], [-6.1, 6.64, 40.6], [-6.11, 6.64, 38.2], [-6.1, -0.12, 38.21], [-6.1, -0.12, 35.93], [-6.1, 6.64, 35.93], [-6.11, 6.64, 33.6], [-6.11, -0.12, 33.74], [-6.11, -0.12, 31.46], [-6.11, 6.64, 31.36], [-6.12, 6.67, 29.28], [-6.12, -0.12, 29.08], [-3.93, 2.13, 40.37], [-3.93, -0.12, 40.6], [-3.94, -0.12, 38.2], [-3.93, 2.13, 38.21], [-3.94, 2.13, 35.93], [-3.94, -0.12, 35.93], [-3.94, -0.12, 33.6], [-3.93, 2.13, 33.74], [-3.94, 2.13, 31.45], [-3.92, -0.13, 31.33], [-3.96, -0.12, 29.23], [-3.92, 2.13, 29.0], [-1.76, 4.39, 40.37], [-1.76, 2.13, 40.6], [-1.77, 2.13, 38.2], [-1.76, 4.39, 38.21], [-1.76, 4.39, 35.93], [-1.76, 2.13, 35.93], [-1.76, 2.13, 33.6], [-1.76, 4.38, 33.74], [-1.76, 4.4, 31.47], [-1.76, 2.13, 31.37], [-1.75, 2.16, 29.29], [-1.76, 4.4, 29.08], [-12.61, 2.13, 40.37], [-12.61, -0.12, 40.6], [-12.62, -0.12, 38.2], [-12.61, 2.13, 38.21], [-12.62, 2.13, 35.93], [-12.62, -0.12, 35.93], [-12.61, -0.12, 33.6], [-12.61, 2.13, 33.73], [-12.61, 2.18, 31.43], [-12.62, -0.12, 31.36], [-12.61, -0.15, 29.28], [-12.62, 2.13, 29.01], [-10.44, -0.12, 40.37], [-10.44, -2.38, 40.6], [-10.45, -2.38, 38.2], [-10.44, -0.12, 38.21], [-10.45, -0.12, 35.93], [-10.45, -2.38, 35.93], [-10.45, -2.39, 33.6], [-10.45, -0.13, 33.74], [-10.45, -0.11, 31.47], [-10.44, -2.38, 31.36], [-10.45, -2.34, 29.3], [-10.45, -0.13, 29.08], [-8.27, 2.13, 40.37], [-8.27, -0.12, 40.6], [-8.28, -0.12, 38.2], [-8.27, 2.13, 38.21], [-8.28, 2.13, 35.93], [-8.28, -0.12, 35.93], [-8.28, -0.12, 33.6], [-8.28, 2.13, 33.73], [-8.28, 2.18, 31.43], [-8.28, -0.13, 31.36], [-8.28, -0.14, 29.28], [-8.27, 2.13, 29.01], [-6.1, 4.39, 40.37], [-6.1, 2.13, 40.6], [-6.11, 2.13, 38.2], [-6.1, 4.39, 38.21], [-6.1, 4.39, 35.93], [-6.1, 2.13, 35.93], [-6.11, 2.14, 33.59], [-6.1, 4.39, 33.73], [-6.13, 4.39, 31.45], [-6.11, 2.14, 31.32], [-6.08, 2.11, 29.24], [-6.1, 4.4, 29.11], [-3.93, 6.64, 40.37], [-3.93, 4.39, 40.6], [-3.94, 4.39, 38.2], [-3.93, 6.64, 38.21], [-3.94, 6.64, 35.93], [-3.94, 4.39, 35.93], [-3.94, 4.39, 33.6], [-3.94, 6.64, 33.74], [-3.94, 6.64, 31.45], [-3.95, 4.39, 31.33], [-3.91, 4.37, 29.23], [-3.95, 6.64, 29.01], [-1.76, -0.12, 40.37], [-1.76, 6.64, 40.6], [-1.77, 6.64, 38.2], [-1.76, -0.12, 38.21], [-1.76, -0.12, 35.93], [-1.76, 6.64, 35.93], [-1.76, 6.65, 33.59], [-1.77, -0.12, 33.73], [-1.74, -0.13, 31.45], [-1.76, 6.65, 31.31], [-1.79, 6.63, 29.22], [-1.77, -0.12, 29.11], [-10.44, 4.39, 40.37], [-10.44, 2.13, 40.6], [-10.45, 2.13, 38.2], [-10.44, 4.39, 38.21], [-10.45, 4.39, 35.93], [-10.45, 2.13, 35.93], [-10.45, 2.14, 33.58], [-10.45, 4.39, 33.72], [-10.44, 4.38, 31.42], [-10.45, 2.14, 31.27], [-10.44, 2.1, 29.18], [-10.44, 4.4, 29.07], [-8.27, -2.38, 40.37], [-8.27, 4.39, 40.6], [-8.28, 4.39, 38.2], [-8.27, -2.38, 38.21], [-8.28, -2.38, 35.93], [-8.28, 4.39, 35.93], [-8.28, 4.38, 33.61], [-8.28, -2.38, 33.74], [-8.28, -2.43, 31.46], [-8.28, 4.39, 31.2], [-8.24, 4.39, 28.86], [-8.28, -2.38, 29.06]], "largest_force_eV_per_A": 0.07}, "notes_on_the_results": {"warnings": ["The Fermi level has reached r²SCAN's own conduction band, whose carriers hold it back, so the barriers are less sure. The edges are read just behind the relaxed atoms."]}, "run_times": ["structure search with the learned potential PET-MAD and D3 (219 atoms): 223 s on 16 vCPUs (AMD EPYC).", "r²SCAN+rVV10 potentials and edges of a bulk crystal in our DFT code (3 atoms): 11 s on 16 vCPUs (AMD EPYC).", "HSE06 band edges of a bulk crystal in our DFT code (3 atoms): 8 s on 16 vCPUs (AMD EPYC).", "r²SCAN+rVV10 relaxation of a slab in our DFT code, 3 runs (75 to 219 atoms): 54 to 2,713 s each on 16 vCPUs (Intel Xeon).", "r²SCAN+rVV10 single point of a slab in our DFT code (219 atoms): 941 s on 60 vCPUs (Intel Xeon).", "r²SCAN+rVV10 single point of a slab in our DFT code, 2 runs (75 to 144 atoms): 253 to 364 s each on 16 vCPUs (Intel Xeon)."]}